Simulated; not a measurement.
{"material": "P6₃/mmc Lu(10-11) on Ia-3d Y₃Al₅O₁₂(110)", "family": "metals on semiconductors and insulators", "design": {"substrate": "Y3Al5O12", "film": "Lu", "fit": 1}, "method": "One abrupt interface between two stoichiometric slabs in vacuum, at 0 K, with the film strained to the substrate. Indices are on the axes of each space group's standard setting. Each crystal was relaxed beforehand in r²SCAN+rVV10 in VASP. The learned potential PET-MAD ranked its faces and endings, and with D3 chose the arrangement, and but for magnetic metals and some other magnets set the film's thinning and inner displacements and each slab's far face, which DFT holds as they are. r²SCAN+rVV10 in our DFT code (PAW, 480 eV, dipole correction) relaxed up to 6 Å on each side of the interface, and the same atoms of each slab alone, for up to three pairs of endings. The values are those of the pair with the highest work of separation less the cost of its two cuts, which is the potential's less what the bare slabs gain in DFT. That pair's bare substrate is then looked up in a table, made once beforehand, of the slabs that this library's calculations relaxed for the same cut of that face. The lowest in the same cell and on the same k-mesh is taken, unless one on another mesh, or in a smaller cell that tiles this one, is clearly lower. Any with more paired anions is passed over. The table's slab is run as it stands, in this cell and on this k-mesh, and here it's 0.26 J/m² lower than the search's own. So the work of separation, the substrate's bare levels and the dipole are that slab's. The bare film is the search's own, and may not be its lowest. The field that carries the joined cell's band edges to the interface is still fitted with the search's own slab. Band edges are those of the unstrained bulk crystals in HSE06, plus any spin–orbit shift, lined up by the atoms' potentials in each slab's middle, and followed to the interface along any field there. The spin–orbit shifts of Y₃Al₅O₁₂ are from r²SCAN in VASP.", "check_against_measurements": {"summary": "The barriers were compared with published measurements on 249 pairs, whatever face was measured and with a pair's two barriers related by its measured gap, and were 0.45 eV off for electrons and 0.53 for holes (root mean square), with the largest misses on wide gaps. Their differences between two substrates under one metal beat predicting none, though for electrons only narrowly without the gaps of over 5 eV, but those between two metals on one substrate didn't: they were 0.44 eV off against 0.38, though 70% of those measured at 0.2 eV or more had the right sign. The works were compared with those of 62 pairs, mostly from liquid drops on ceramics or glass and then raised by 28% (the median by which the solid metals' calculated surface energies exceed their liquids' measured surface tensions), and were 0.76 J/m² too high on average, most of all on nitrides, SiC and diamond, and their differences were worse than predicting none (1.04 against 0.54 J/m²). The dipole is unchecked. Where two metals' barriers were calculated to differ by 0.65 eV or more, the measured difference was typically a third of that, so a ranking of metals is the calculation's, and may not hold in real contacts. The 25 electron barriers that were calculated at 0.6 eV or less, with 1.5 eV or more for holes, were 0.5 eV too low on average. About a fifth of the library was added after this comparison: most of its magnets, ordered alloys and semimetals, every crystal of over 24 atoms, and those with Pr, Nd or a noble gas. Eleven electron barriers with those metals, seven of them Cr's, were then 0.77 eV off, or 0.43 without Cr on BN, which was 2.2 eV too low. Three more were stopped unfinished.", "properties": {"electron barrier": {"bar": "missed, with an error in a change of substrate of 0.63 eV, against a bar of 0.40 and 1.31 for predicting no change", "least_change_taken_as_resolved": "0.65 eV"}, "hole barrier": {"bar": "missed, with an error in a change of substrate of 0.80 eV, against a bar of 0.40 and 1.71 for predicting no change", "least_change_taken_as_resolved": "0.8 eV"}}, "failed": {"a barrier's change between two metals on one substrate": "an error of 0.44 eV, against a bar of 0.40 and 0.38 for predicting no change", "work of separation": "an error in a change of 1.04 J/m², against a bar of 0.45 and 0.54 for predicting no change"}}, "known_limit": "Against measurements of liquid metals on crystals with a gap, this method's works of separation did worse than predicting no change. They are those of ideal, clean faces, and can be many times the measured ones, above all on diamond, SiC and nitrides. Where our DFT code holds a lanthanide's 4f shell in the core, it uses pslibrary's PAW files with an added f projector. That projector was set by agreement with VASP, so a repeat in VASP isn't wholly independent.", "warnings": ["The 4f electrons of Lu are held in the core, as for a trivalent atom, by pslibrary's PAW files with an added f projector that was set by agreement with VASP.", "Only those faces of Y₃Al₅O₁₂ that have small cells were tried, so it may have one of lower energy.", "Nothing tests how far the two crystals would react in time, or whether this interface could be grown. Other faces, endings or oxygen contents can give very different values."], "caution": "Some of these results are doubtful; see the notes after them.", "substrate": {"formula": "Y3Al5O12", "space_group": "Ia-3d", "lattice_lengths_A": [11.98, 11.98, 11.98], "face": "(110)", "cells_in_the_ending": 1, "outer_planes_before_relaxing": "O, YAl at 0.4 Å, O₃ at 1.0 Å, Y₂Al₂O₄ at 1.6 Å (the cut goes through a plane of O₄, and leaves it partly filled, with O)", "on_the_relaxed_bare_face": "each element's outermost atom lies at a depth of 0.0 Å for O, 0.6 Å for Y and 0.7 Å for Al", "hse06_gap_eV": 6.25, "r2scan_rvv10_gap_without_spin_orbit_coupling_eV": 5.06, "spin_orbit_coupling_included": true, "bare_ionisation_energy_eV": 7.45, "bare_electron_affinity_eV": 1.2}, "film": {"formula": "Lu", "space_group": "P6_3/mmc", "lattice_lengths_A": [3.5, 3.5, 5.46], "face": "(10-11)", "cells_in_the_ending": 1, "outer_planes_before_relaxing": "Lu, Lu at 0.4 Å, Lu at 2.7 Å", "note": "The lattice lengths are the unstrained crystal's, and the bare levels the strained film's.", "bare_work_function_eV": 3.6}, "fit": "5 cells of Lu(10-11) on 1 of Y₃Al₅O₁₂(110), with [1-543] along [1-1-1], in 101.5 Å² and 250 atoms; the film is strained by −3.2% and −4.1% in the plane and +2.5% along its normal", "values": {"electron_barrier_eV": 0.8, "hole_barrier_eV": 5.45, "work_of_separation_J_per_m2": null, "shortest_distance_across_A": 2.09, "interface_dipole_eV": 1.6}, "standard_errors": {}, "definitions": {"electron_barrier_eV": "The substrate's conduction edge less the Fermi level.", "hole_barrier_eV": "The Fermi level less the substrate's valence edge.", "work_of_separation_J_per_m2": "The energy to part the interface into two relaxed slabs, with the film still strained.", "shortest_distance_across_A": "The shortest distance between an atom of the substrate and one of the film.", "interface_dipole_eV": "How far joining raises the film's levels against the substrate's, from where a common vacuum level puts them."}, "search": ["Y₃Al₅O₁₂ ends, before relaxing and in one cell of its face, in O, YAl at 0.4 Å, O₃ at 1.0 Å, Y₂Al₂O₄ at 1.6 Å (the cut goes through a plane of O₄, and leaves it partly filled, with O)", "Lu ends, before relaxing and in one cell of its face, in Lu, Lu at 0.4 Å, Lu at 2.7 Å"], "other_endings": [], "bonding": "shortest distance across 2.09 Å (Lu–O, the film's atom first); contacts within 1.17 times their covalent radii and 0.7 Å of both atoms' shortest: Lu–O 12.8 per nm² at 2.09–2.58 Å, Lu–Al 3.9 per nm² at 2.92–3.40 Å", "structure": {"cell_A": [[10.375, 0.0, 0.0], [-3.458, 9.782, 0.0], [0.0, 0.0, 48.0]], "symbols": "O Y Al O O O Y Y Al Al O O O O O O O O Al Al Al Al O O O O O O O O Y Y Al Al O O O O Y Y Al Al O O O O Y Y Al Al O O O O O O O O Al Al Al Al O O O O O O O O Y Y Al Al O O O O Y Y Al Al O O O O Y Y Al Al O O O O O O O O Al Al Al Al O O O O O O O O Y Y Al Al O O O O Y Y Al Al O O O O Y Y Al Al O O O O O O O O Al Al Al Al O O O O O O O O Y Y Al Al O O O O Y Y Al Al O O O O Y Y Al Al O O O O O O O O Al Al Al Al O O O O O O O O Y Y Al Al O O O Y Al O Lu Lu Lu Lu Lu Lu Lu Lu Lu Lu Lu Lu Lu Lu Lu Lu Lu Lu Lu Lu Lu Lu Lu Lu Lu Lu Lu Lu Lu Lu Lu Lu Lu Lu Lu Lu Lu Lu Lu Lu Lu Lu Lu Lu Lu Lu Lu Lu Lu Lu", "substrate_atoms": 200, "positions_from_the_learned_potential_A": [[2.89, 2.3, 7.02], [6.27, 4.74, 7.38], [4.39, 2.21, 7.79], [6.03, 1.92, 7.12], [2.37, 5.06, 7.8], [-0.4, 4.88, 7.73], [1.13, 3.18, 7.89], [0.95, 6.58, 8.22], [4.17, 7.96, 8.43], [7.53, 1.71, 8.11], [9.15, 1.07, 8.02], [2.61, 8.51, 8.13], [7.46, 6.0, 8.47], [4.8, 3.78, 8.55], [4.73, 6.34, 8.36], [7.62, 3.45, 8.56], [0.26, 8.62, 9.1], [1.24, 1.22, 9.11], [10.16, 0.24, 9.31], [-1.57, 4.86, 9.16], [3.47, 4.93, 9.23], [1.76, 9.61, 9.35], [6.73, 1.01, 9.57], [5.3, 8.72, 9.48], [2.34, 3.56, 9.92], [-0.52, 6.25, 9.98], [-0.54, 3.62, 10.11], [2.37, 6.26, 10.09], [-2.57, 8.49, 10.17], [4.19, 1.4, 9.58], [6.21, 6.73, 10.22], [6.19, 3.14, 10.38], [2.49, 1.82, 10.14], [-0.86, 7.96, 10.25], [4.67, 4.9, 10.79], [7.5, 4.93, 10.82], [2.14, 9.02, 11.04], [9.82, 0.8, 11.03], [0.88, 4.87, 11.33], [7.76, 0.02, 11.46], [2.6, 7.35, 11.44], [9.49, 2.49, 11.39], [4.29, 7.56, 11.84], [7.8, 2.3, 11.86], [-0.49, 8.42, 11.96], [2.28, 1.38, 11.87], [4.28, 0.58, 12.47], [-2.61, 9.16, 12.39], [7.79, 5.51, 12.44], [4.31, 4.3, 12.4], [5.27, 2.79, 12.44], [6.8, 6.98, 12.47], [0.14, 3.12, 12.67], [1.59, 6.66, 12.67], [-0.89, 5.78, 12.81], [2.62, 4.0, 12.81], [5.65, 9.19, 13.33], [6.45, 0.59, 13.33], [6.92, 2.45, 13.5], [1.73, 2.45, 13.5], [5.19, 7.34, 13.5], [-0.0, 7.34, 13.5], [4.72, 5.48, 13.67], [7.38, 4.3, 13.67], [0.89, 8.89, 14.19], [0.84, 0.89, 14.19], [3.32, 1.77, 14.33], [-1.59, 8.01, 14.33], [8.51, 2.06, 14.5], [3.6, 7.72, 14.5], [-0.86, 4.28, 14.56], [2.59, 5.5, 14.56], [2.59, 9.17, 14.56], [9.51, 0.61, 14.56], [0.47, 6.26, 15.02], [1.26, 3.52, 15.02], [6.08, 7.16, 15.19], [6.02, 2.62, 15.19], [2.59, -0.0, 15.62], [6.05, 4.89, 15.62], [7.78, 7.34, 15.62], [4.32, 2.45, 15.62], [8.18, 5.67, 16.04], [3.92, 4.11, 16.04], [9.21, 0.08, 16.21], [2.9, 9.7, 16.21], [4.32, 7.95, 16.67], [7.78, 1.83, 16.67], [0.86, 3.06, 16.67], [0.86, 6.72, 16.67], [2.57, 6.26, 16.73], [-0.84, 3.52, 16.73], [4.02, 1.28, 16.9], [-2.29, 8.51, 16.9], [1.17, 1.36, 17.04], [0.56, 8.42, 17.04], [7.05, 3.83, 17.57], [5.05, 5.95, 17.57], [3.46, 4.89, 17.73], [5.19, -0.0, 17.73], [0.0, 0.0, 17.73], [-1.73, 4.89, 17.73], [-0.14, 5.95, 17.9], [1.87, 3.83, 17.9], [5.75, 8.42, 18.42], [6.35, 1.36, 18.42], [2.9, 8.51, 18.57], [9.21, 1.28, 18.57], [4.35, 3.52, 18.73], [7.75, 6.26, 18.73], [2.59, 1.83, 18.79], [-0.86, 7.95, 18.79], [6.05, 6.72, 18.79], [6.05, 3.06, 18.79], [-2.29, 9.7, 19.25], [4.02, 0.08, 19.25], [-1.26, 4.11, 19.42], [2.99, 5.67, 19.42], [4.32, 9.78, 19.85], [0.86, 4.89, 19.85], [-0.86, 2.45, 19.85], [2.59, 7.34, 19.85], [0.84, 2.62, 20.28], [0.89, 7.16, 20.28], [6.45, 3.52, 20.45], [5.65, 6.26, 20.45], [7.78, 5.5, 20.91], [4.32, 4.28, 20.91], [4.32, 0.61, 20.91], [-2.59, 9.17, 20.91], [-1.59, 7.72, 20.97], [3.32, 2.06, 20.97], [3.6, 8.01, 21.14], [8.51, 1.77, 21.14], [6.02, 0.89, 21.28], [6.08, 8.89, 21.28], [2.2, 4.3, 21.8], [-0.47, 5.48, 21.8], [-0.0, 7.34, 21.97], [5.19, 7.34, 21.97], [1.73, 2.45, 21.97], [6.92, 2.45, 21.97], [1.26, 0.59, 22.14], [0.47, 9.19, 22.14], [7.81, 3.99, 22.7], [4.3, 5.78, 22.69], [6.78, 6.65, 22.85], [5.32, 3.14, 22.81], [1.61, 6.96, 22.98], [0.14, 2.79, 22.97], [2.61, 9.16, 22.99], [9.49, 0.62, 23.01], [-0.84, 4.24, 22.97], [2.59, 5.5, 23.05], [7.37, 1.4, 23.51], [4.71, 8.41, 23.5], [2.61, 2.28, 23.65], [-0.88, 7.51, 23.68], [6.03, 4.88, 24.1], [2.57, 0.0, 24.05], [4.3, 2.47, 24.07], [-2.57, 7.31, 24.11], [4.69, 0.79, 24.44], [-2.98, 8.98, 24.52], [2.32, 5.03, 24.74], [-0.49, 4.81, 24.59], [0.94, 3.04, 25.12], [0.87, 6.79, 25.13], [4.31, 7.92, 25.15], [7.79, 1.86, 25.15], [9.48, 1.37, 25.19], [2.6, 8.42, 25.24], [7.53, 6.11, 25.42], [4.62, 3.58, 25.39], [4.68, 6.24, 25.55], [7.47, 3.54, 25.68], [0.15, 8.71, 26.05], [1.62, 1.09, 26.04], [-3.39, 9.78, 26.17], [-1.59, 4.85, 26.0], [3.53, 4.93, 26.31], [5.07, 0.04, 26.06], [6.72, 0.98, 26.31], [5.35, 8.7, 26.34], [2.33, 3.57, 26.91], [-0.59, 6.23, 26.86], [-0.56, 3.63, 26.96], [2.44, 6.22, 27.3], [-2.53, 8.44, 27.27], [4.27, 1.27, 27.23], [6.15, 6.73, 27.31], [5.88, 2.86, 27.32], [2.53, 1.85, 27.46], [-0.77, 8.0, 27.46], [4.83, 4.77, 27.75], [7.2, 5.87, 29.04], [9.87, 0.82, 27.79], [7.85, 0.04, 28.02], [-0.69, 2.49, 28.4], [7.84, 2.41, 28.66], [4.64, 7.38, 40.98], [2.78, 4.78, 40.51], [5.22, 5.3, 38.39], [3.37, 2.68, 37.94], [3.06, 5.18, 35.69], [6.05, 6.48, 35.28], [3.74, 2.92, 32.92], [3.85, 6.24, 32.53], [6.38, 7.06, 30.61], [4.54, 4.39, 29.89], [7.4, 5.43, 40.98], [5.54, 2.83, 40.51], [7.99, 3.35, 38.39], [6.13, 0.73, 37.94], [5.83, 3.23, 35.69], [-1.56, 4.53, 35.28], [6.49, 1.24, 33.48], [6.62, 4.38, 32.72], [8.43, 4.52, 30.11], [6.81, 1.8, 30.57], [-0.2, 3.47, 40.98], [8.31, 0.87, 40.51], [0.38, 1.39, 38.39], [5.44, 8.55, 37.94], [8.59, 1.27, 35.69], [1.21, 2.57, 35.28], [5.55, 9.07, 32.95], [9.48, 2.43, 32.63], [1.58, 2.93, 30.48], [-2.61, 9.64, 29.26], [1.87, 9.34, 40.98], [0.01, 6.74, 40.51], [2.46, 7.26, 38.39], [0.6, 4.64, 37.94], [0.29, 7.14, 35.69], [3.28, 8.44, 35.28], [0.86, 5.16, 32.91], [1.49, 8.59, 32.51], [2.77, 7.25, 29.26], [0.88, 4.95, 28.02], [2.56, 1.52, 40.98], [-2.76, 8.69, 40.51], [-0.31, 9.22, 38.39], [-2.17, 6.6, 37.94], [-2.47, 9.1, 35.69], [3.97, 0.61, 35.28], [-1.89, 6.98, 33.14], [1.89, 0.27, 32.48], [4.12, 0.54, 29.52], [-0.29, 7.3, 30.45]], "relaxed_positions_A": [[2.89, 2.3, 7.02], [6.27, 4.74, 7.38], [4.39, 2.21, 7.79], [6.03, 1.92, 7.12], [2.37, 5.06, 7.8], [-0.4, 4.88, 7.73], [1.13, 3.18, 7.89], [0.95, 6.58, 8.22], [4.17, 7.96, 8.43], [7.53, 1.71, 8.11], [9.15, 1.07, 8.02], [2.61, 8.51, 8.13], [7.46, 6.0, 8.47], [4.8, 3.78, 8.55], [4.73, 6.34, 8.36], [7.62, 3.45, 8.56], [0.26, 8.62, 9.1], [1.24, 1.22, 9.11], [10.16, 0.24, 9.31], [-1.57, 4.86, 9.16], [3.47, 4.93, 9.23], [1.76, 9.61, 9.35], [6.73, 1.01, 9.57], [5.3, 8.72, 9.48], [2.34, 3.56, 9.92], [-0.52, 6.25, 9.98], [-0.54, 3.62, 10.11], [2.37, 6.26, 10.09], [-2.57, 8.49, 10.17], [4.19, 1.4, 9.58], [6.21, 6.73, 10.22], [6.19, 3.14, 10.38], [2.49, 1.82, 10.14], [-0.86, 7.96, 10.25], [4.67, 4.9, 10.79], [7.5, 4.93, 10.82], [2.14, 9.02, 11.04], [9.82, 0.8, 11.03], [0.88, 4.87, 11.33], [7.76, 0.02, 11.46], [2.6, 7.35, 11.44], [9.49, 2.49, 11.39], [4.29, 7.56, 11.84], [7.8, 2.3, 11.86], [-0.49, 8.42, 11.96], [2.28, 1.38, 11.87], [4.28, 0.58, 12.47], [-2.61, 9.16, 12.39], [7.79, 5.51, 12.44], [4.31, 4.3, 12.4], [5.27, 2.79, 12.44], [6.8, 6.98, 12.47], [0.14, 3.12, 12.67], [1.59, 6.66, 12.67], [-0.89, 5.78, 12.81], [2.62, 4.0, 12.81], [5.65, 9.19, 13.33], [6.45, 0.59, 13.33], [6.92, 2.45, 13.5], [1.73, 2.45, 13.5], [5.19, 7.34, 13.5], [0.0, 7.34, 13.5], [4.72, 5.48, 13.67], [7.38, 4.3, 13.67], [0.89, 8.89, 14.19], [0.84, 0.89, 14.19], [3.32, 1.77, 14.33], [-1.59, 8.01, 14.33], [8.51, 2.06, 14.5], [3.6, 7.72, 14.5], [-0.86, 4.28, 14.56], [2.59, 5.5, 14.56], [2.59, 9.17, 14.56], [9.51, 0.61, 14.56], [0.47, 6.26, 15.02], [1.26, 3.52, 15.02], [6.08, 7.16, 15.19], [6.02, 2.62, 15.19], [2.59, 0.0, 15.62], [6.05, 4.89, 15.62], [7.78, 7.34, 15.62], [4.32, 2.45, 15.62], [8.18, 5.67, 16.04], [3.92, 4.11, 16.04], [9.21, 0.08, 16.21], [2.9, 9.7, 16.21], [4.32, 7.95, 16.67], [7.78, 1.83, 16.67], [0.86, 3.06, 16.67], [0.86, 6.72, 16.67], [2.57, 6.26, 16.73], [-0.84, 3.52, 16.73], [4.02, 1.28, 16.9], [-2.29, 8.51, 16.9], [1.17, 1.36, 17.04], [0.56, 8.42, 17.04], [7.05, 3.83, 17.57], [5.05, 5.95, 17.57], [3.46, 4.89, 17.73], [5.19, 0.0, 17.73], [0.0, 0.0, 17.73], [-1.73, 4.89, 17.73], [-0.14, 5.95, 17.9], [1.87, 3.83, 17.9], [5.75, 8.42, 18.42], [6.35, 1.36, 18.42], [2.9, 8.51, 18.57], [9.21, 1.28, 18.57], [4.35, 3.52, 18.73], [7.75, 6.26, 18.73], [2.59, 1.83, 18.79], [-0.86, 7.95, 18.79], [6.05, 6.72, 18.79], [6.05, 3.06, 18.79], [-2.29, 9.7, 19.25], [4.02, 0.08, 19.25], [-1.26, 4.11, 19.42], [2.99, 5.67, 19.42], [4.32, 9.78, 19.85], [0.86, 4.89, 19.85], [-0.86, 2.45, 19.85], [2.59, 7.34, 19.85], [0.84, 2.62, 20.28], [0.89, 7.16, 20.28], [6.45, 3.52, 20.45], [5.65, 6.26, 20.45], [7.78, 5.5, 20.91], [4.32, 4.28, 20.91], [4.32, 0.61, 20.91], [-2.59, 9.17, 20.91], [-1.59, 7.72, 20.97], [3.32, 2.06, 20.97], [3.6, 8.01, 21.14], [8.51, 1.77, 21.14], [6.02, 0.89, 21.28], [6.08, 8.89, 21.28], [2.2, 4.3, 21.8], [-0.47, 5.48, 21.8], [0.0, 7.34, 21.97], [5.19, 7.34, 21.97], [1.73, 2.45, 21.97], [6.92, 2.45, 21.97], [1.26, 0.59, 22.14], [0.47, 9.19, 22.14], [7.82, 3.99, 22.67], [4.3, 5.78, 22.66], [6.78, 6.65, 22.83], [5.32, 3.13, 22.8], [1.6, 6.96, 22.97], [0.15, 2.8, 22.94], [2.6, 9.17, 23.03], [9.5, 0.61, 23.03], [-0.84, 4.24, 22.97], [2.6, 5.5, 23.05], [7.37, 1.4, 23.5], [4.7, 8.4, 23.49], [2.63, 2.27, 23.64], [-0.88, 7.51, 23.66], [6.02, 4.88, 24.13], [2.58, -0.0, 24.1], [4.32, 2.45, 24.08], [-2.57, 7.32, 24.1], [4.7, 0.78, 24.48], [-2.98, 8.98, 24.51], [2.33, 5.04, 24.73], [-0.47, 4.81, 24.57], [0.96, 3.04, 25.11], [0.9, 6.79, 25.17], [4.32, 7.91, 25.15], [7.78, 1.88, 25.16], [9.48, 1.38, 25.17], [2.62, 8.41, 25.24], [7.53, 6.12, 25.4], [4.62, 3.58, 25.39], [4.68, 6.23, 25.54], [7.47, 3.57, 25.65], [0.13, 8.71, 26.04], [1.61, 1.1, 26.03], [-3.4, 9.78, 26.17], [-1.58, 4.86, 25.97], [3.52, 4.93, 26.32], [5.09, 0.03, 26.14], [6.73, 1.0, 26.3], [5.37, 8.71, 26.32], [2.32, 3.58, 26.88], [-0.6, 6.22, 26.84], [-0.55, 3.63, 26.92], [2.4, 6.19, 27.28], [-2.53, 8.46, 27.28], [4.22, 1.29, 27.25], [6.17, 6.73, 27.3], [5.87, 2.85, 27.35], [2.5, 1.87, 27.49], [-0.76, 8.0, 27.49], [4.8, 4.77, 27.77], [7.25, 5.9, 29.02], [9.87, 0.82, 27.78], [7.85, 0.01, 28.03], [-0.69, 2.5, 28.37], [7.85, 2.46, 28.67], [4.61, 7.44, 41.1], [2.75, 4.83, 40.64], [5.2, 5.36, 38.51], [3.34, 2.73, 38.07], [3.04, 5.23, 35.82], [6.02, 6.53, 35.4], [3.63, 2.91, 33.06], [3.76, 6.18, 32.64], [6.31, 7.01, 30.58], [4.44, 4.33, 29.87], [7.38, 5.48, 41.1], [5.52, 2.88, 40.64], [7.97, 3.4, 38.51], [6.11, 0.78, 38.07], [5.8, 3.28, 35.82], [-1.59, 4.58, 35.4], [6.39, 1.22, 33.49], [6.57, 4.39, 32.78], [8.43, 4.54, 30.09], [6.85, 1.81, 30.53], [-0.23, 3.52, 41.1], [8.29, 0.92, 40.64], [0.36, 1.44, 38.51], [5.42, 8.6, 38.07], [8.57, 1.32, 35.82], [1.18, 2.62, 35.4], [5.51, 9.0, 33.04], [9.36, 2.41, 32.79], [1.46, 2.91, 30.55], [-2.64, 9.65, 29.23], [1.85, 9.39, 41.1], [-0.02, 6.79, 40.64], [2.43, 7.31, 38.51], [0.58, 4.69, 38.07], [0.27, 7.19, 35.82], [3.26, 8.49, 35.4], [0.78, 5.11, 32.96], [1.36, 8.49, 32.7], [2.69, 7.23, 29.2], [0.84, 4.93, 27.99], [2.54, 1.57, 41.1], [-2.78, 8.75, 40.64], [-0.33, 9.27, 38.51], [-2.19, 6.65, 38.07], [-2.5, 9.15, 35.82], [3.95, 0.66, 35.4], [-1.97, 6.95, 33.25], [1.79, 0.24, 32.62], [4.13, 0.52, 29.49], [-0.45, 7.34, 30.52]], "largest_force_eV_per_A": 0.037}, "notes_on_the_results": {"warnings": ["Y₃Al₅O₁₂'s bare levels, and so the dipole, are those of its partly filled plane, and may be far from a real surface's. So may the line-up, where the crystals hardly bond.", "The joined cell has rearranged, moving an atom of O in Y₃Al₅O₁₂ by 1.6 Å and an atom of Lu in Lu by 2.5 Å, and another search could end elsewhere.", "The crystals have begun to react or mix, and the values include that. These atoms have lost at least half of their shortest bonds to their own crystal, and are bonded to the other: 1 O of Y₃Al₅O₁₂ (from Al to Lu).", "Alone, the slab of Y₃Al₅O₁₂ has rearranged, moving an atom of O by 2.8 Å. Its bare levels are that slab's, and the work is measured against it.", "The method joins the film to the table's slab again only where under 0.5 J/m² of work is left, so this joined cell is the search's own, and may not be the lowest. A lower one would have a higher work, and could have another line-up and dipole.", "The comparison with measurements had each search's own bare slabs and joined cell, so it doesn't test a work that is found this way."], "why_null": "Values of work_of_separation_J_per_m2 that aren't known to be sound are left out."}, "run_times": ["structure search with the learned potential PET-MAD and D3 (250 atoms): 1,355 s on 16 vCPUs (AMD EPYC).", "r²SCAN+rVV10 potentials and edges of a bulk crystal in our DFT code (80 atoms): 13 s on 16 vCPUs (AMD EPYC).", "HSE06 band edges of a bulk crystal in our DFT code (80 atoms): 28 s on 60 vCPUs (AMD EPYC).", "r²SCAN+rVV10 relaxation of a slab in our DFT code, 3 runs (50 to 250 atoms): 293 to 4,734 s each on 16 vCPUs (AMD EPYC, Intel Xeon).", "r²SCAN+rVV10 single point of a slab in our DFT code (250 atoms): 1,971 s on 60 vCPUs (AMD EPYC).", "r²SCAN+rVV10 relaxation of a slab in our DFT code (200 atoms): 188 s on 16 vCPUs (AMD EPYC).", "r²SCAN+rVV10 single point of a slab in our DFT code (200 atoms): 278 s on 16 vCPUs (Intel Xeon).", "r²SCAN+rVV10 single point of a slab in our DFT code (50 atoms): 159 s on 16 vCPUs (AMD EPYC).", "r²SCAN+rVV10 single point of the table's slab in our DFT code (200 atoms): 424 s on 16 vCPUs (Intel Xeon).", "HSE06 band edges of Y₃Al₅O₁₂, at listed points and over the zone, in our DFT code (80 atoms): 61 s on 16 vCPUs (AMD EPYC)."]}